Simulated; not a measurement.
{"film": "amorphous InGaZnO₄", "defect": "one added O", "series": "Added O atoms in amorphous InGaZnO₄, from site to site", "method": "Plane-wave PAW DFT in our DFT code, at the one k-point (¼, ¼, ¼) and at the film's own fixed lattice. r²SCAN found the structures, with the middle of a smooth cutoff at 330 eV in the searches and then at 540 eV. HSE06, DD-PBE0 and HISS are single points at those structures, at 510 eV. DD-PBE0 has 1/ε∞ = 0.276 of exact exchange, by the film's calculated ε∞, and HISS is a double range-separated hybrid. An even number of electrons was relaxed without spin, and then tested for a lower magnetic state in r²SCAN, but in the hybrids only at a peroxide's saddles with a narrow gap. \"HSE06, relaxed\" is no single point, but has each structure converged again in HSE06. At each charge DFT relaxed starting structures about the site. Where a first round of those gave a form of the wanted sort, with an even number of electrons, a learned potential proposed more. The lowest form of that sort was taken, which needn't be the lowest in the cell. Where hops were searched, it then settled, step by step, into any lower minimum that it reaches with its charge kept, either over less than 0.2 eV or, if that minimum is no hop away, by a way no higher than its lowest hop. The film wasn't annealed about it. At −2 the added O is an oxide ion like the rest, and is taken to be the one that is left over when all O are matched to the perfect film's sites by the least movement. At 0 two O are bonded, as a peroxide. The first starts lay within about 3.5 Å of the chosen O, and were followed wherever they relaxed to. The charge −1, which has one hole within 4.2 Å of the added O, was searched from their forms. A single hole counts as trapped if two atoms have at least 0.45 of its spin in r²SCAN, by Hirshfeld's moments. r²SCAN tends to spread a hole, and to distort the film too little about it. It may find none where a hybrid would, and the hybrids' single points may bind one too weakly. That, or a missed form, would make the correlation energy U too low. So a hole was also relaxed in HSE06 directly, with the metals pushed back from one O near the defect, and the spin set there. It began from r²SCAN's lowest minimum, or from the form with no hole, and r²SCAN's starts may include its result. In \"HSE06, relaxed\", levels and comparisons between sites take the lower of the two forms, unless that hole went over 4.2 Å away. Where it's over 0.1 eV the lower, those comparisons leave out the other methods' values that involve this charge, as a film's means always do. They leave out those values in every method where HSE06's hole didn't stay at the defect, and r²SCAN's lies over 0.2 eV above one that spread or went elsewhere. A hop moves the defect by over 1.5 Å, or changes which anions are bonded to each other. It keeps its charge all the way, and in r²SCAN has a barrier back of at least 0.15 eV. Ways on which the charge leaves for a band weren't aimed at, and don't count. An oxide ion often moves by pushing on the next, so any O within 3 Å of it may make that move. But where the spare's own place moves no more than 1.5 Å, it's called a rearrangement, and isn't ranked among the ion's hops. A peroxide's paths were searched without spin, so a lower one on which its two holes part would be missed. A hop's barrier is r²SCAN's highest saddle over the start, with no zero-point energy or correction for images. Where it has several, those within 0.1 eV of that one were tested too, and some lower ones, as where its prefactor is large. So was every saddle at which a peroxide's bond is over 1.6 Å long, or shared with a third O, as the hybrids raise those. Its rate adds the waiting time over any of them that lengthens the wait by a quarter or more in some method. An untested one may still be the slowest. A rate is along that one way, and counts no time in any minimum but the start. A hop's end may fall further. A single hop may be undone, so these aren't the activation energies of diffusion. Climbing-image nudged elastic bands (NEBs) ran towards the likeliest neighbouring minima. A saddle was sought at each hump, and any that converged was relaxed down both sides, until saddles, or NEBs with no hump, joined the two ends, or a few rounds had run. The lowest hops found are given, with each sort of end in turn. Rates are from harmonic transition-state theory with quantum modes and no thermal expansion, times Skodje and Truhlar's tunnelling factor for a parabolic barrier. A prefactor is one saddle's rate divided by exp(−barrier/kT), so it includes the zero-point energy, which the barrier leaves out. Every method's rate has r²SCAN's prefactor, in which any other mode within 15 cm⁻¹ of zero counts as 15. The modes are the whole cell's, at the lower cutoff. Structures and charges are r²SCAN's. A way that was still unjoined after a few rounds of NEBs was dropped, unless those put it under every joined hop, in which case more were run. In, Ga and Zn count as bonded to O, F or N within 2.65, 2.35 and 2.5 Å, and to Cl within 0.35 more. Two anions are bonded within 2.1 Å, or 2.3 with Cl. A metal's count of O leaves out an added O₂. Its bond to O is broken or made if it passes that length by 0.15 Å on both sides.", "film's_making": "The film is modelled by 8 cubic, periodic and stoichiometric cells of 168 atoms, with no surface and no hydrogen of their own. A learned potential cooled each from a melt, at 10 K/ps from 1,900 to 700 K, at no pressure. r²SCAN relaxed the cells to zero pressure, though a cube keeps a shear stress of about 1 GPa, and aged them: it put a vacancy (neutral, and +2) or a proton at each O, or a hydride beside each metal atom, relaxed, undid that and relaxed again, and kept any form that was over 0.04 eV lower with no O–O or metal–metal bond. A wider search can still find lower ones. A sputtered or ALD film isn't made so, and its structure may differ.", "known_errors": "At 14 sites of seven such defects in two compositions, r²SCAN's search was repeated with about twice the starts and paths. Two, of F and Cl in an O's place, found lower starts and hadn't ended. Of the others' 14 lowest barriers, eight stayed within 0.05 eV, and six fell, by 3 to 23%, so a lower hop is often missed. Converged again in cells four times as large, in r²SCAN at the lower cutoff, 13 barriers moved by 0.06 eV (root mean square; 4% of their mean), and one of them by about 20%. Another, which moves 26 atoms, didn't converge there. At the same structures, 94 r²SCAN barriers, none of them O₂'s, differed in VASP by 0.05 eV (root mean square; 4% of their mean), and the oxide ion's by 9%. Against the RPA at the same structures, 131 barriers of F, Cl, N₂ and the oxide ion differed by 8% in r²SCAN, 4% in HSE06, 5% in DD-PBE0 and 14% in HISS (root mean squares, over their mean of 1.3 eV). But 31 of a peroxide were on average 5% under the RPA's in r²SCAN, and 28% over it in HSE06, 33% in DD-PBE0 and 55% in HISS. These defects' prefactors weren't tested, and nor was the harmonic approximation.", "lab_check": "We know of no measured barrier or rate that is surely this defect's, so these values are unchecked.", "cell": {"atoms": "In24 Ga24 Zn24 O96", "side_Å": 12.92, "film's_density_g/cm³": 5.84}, "site": "cell 3, site 110, an O that was chosen at random, apart from its cell's others, though its defect then led to a lower form of the cell", "charges": [{"charge": "−2", "start": {"it_is": "an oxide ion", "its_anions": [{"atom": "O", "its_metals_(and_how_many_O_each_has)": "Ga at 1.96 Å (5 O), Ga at 2.08 Å (5 O), In at 2.14 Å (6 O), In at 2.48 Å (6 O)", "Bader_charge_e": -1.34}]}, "other_charges'_lowest_forms,_with_electrons_at_the_conduction_edge": {"0": {"away_Å": 5.1, "over_this_start,_with_that_move_but_no_barrier_eV": {"r²SCAN": 2.46, "HSE06": 2.79, "DD-PBE0": 3.62, "HISS": 3.66, "HSE06, relaxed": 2.86}}, "−1": {"away_Å": 0.3, "over_this_start,_with_that_move_but_no_barrier_eV": {"HSE06, relaxed": 1.95}}}, "search": "22 relaxations at neighbouring places, 13 NEBs and 15 saddles, some of which may be the same", "hops": [{"hop": "the spare oxide ion moves on", "the_spare's_place_moves,_whichever_O_takes_it,_by_Å": 3.71, "saddles_on_the_way": 1, "film's_change": {"furthest_move": "O by 1.73 Å", "move_over_0.5_Å": "4 O and 1 Ga", "bonds_broken": "1 In–O, 3 Ga–O and 3 Zn–O", "bonds_made": "2 In–O and 2 Ga–O"}, "saddle": {"its_unstable_mode_moves_most": "O", "moving_O's_metals": "In at 2.01 Å (6 O), In at 2.06 Å (6 O)", "atoms_within_3.5_Å_of_the_moving_O_xyz": "O 0.00 0.00 0.00; In 0.43 0.57 1.87; In -0.98 -1.59 -0.87; Ga 2.23 -1.03 -0.49; In -2.00 1.80 0.24; O 1.03 -2.36 -0.93; O -2.65 -0.10 -0.93; O 1.11 2.51 0.65; O 2.65 0.07 0.96; O -1.62 1.12 2.26; O -0.67 -0.85 -2.97; O -1.38 2.36 -1.71; O 2.62 -0.11 -1.98; O 0.29 -1.23 3.06; Ga 2.77 1.90 0.38; O -1.70 -2.95 0.61", "imaginary_wavenumber_cm⁻¹": 148}, "end": {"it_is": "an oxide ion", "its_anions": [{"atom": "O", "its_metals_(and_how_many_O_each_has)": "In at 2.01 Å (6 O), In at 2.09 Å (6 O), In at 2.16 Å (6 O)", "Bader_charge_e": -1.26}]}, "end_over_the_start_eV": {"r²SCAN": 0.65, "HSE06": 0.63, "DD-PBE0": 0.61, "HISS": 0.49, "HSE06, relaxed": 0.63}, "barrier_eV": {"r²SCAN": 0.9, "HSE06": 0.91, "DD-PBE0": 0.9, "HISS": 0.84, "HSE06, relaxed": 0.9}, "barrier's_range_across_methods": {"eV": 0.06, "percent_of_their_mean": 7}, "zero-point_change_eV": 0.03, "rates": {"100 °C": {"prefactor_THz": 6.8, "log10_of_the_rate_per_second": {"r²SCAN": 0.7, "HSE06": 0.6, "DD-PBE0": 0.7, "HISS": 1.5, "HSE06, relaxed": 0.7}, "range_in_decades": 0.9}, "250 °C": {"prefactor_THz": 8.5, "log10_of_the_rate_per_second": {"r²SCAN": 4.3, "HSE06": 4.2, "DD-PBE0": 4.3, "HISS": 4.8, "HSE06, relaxed": 4.3}, "range_in_decades": 0.6}, "400 °C": {"prefactor_THz": 9.4, "log10_of_the_rate_per_second": {"r²SCAN": 6.2, "HSE06": 6.2, "DD-PBE0": 6.2, "HISS": 6.7, "HSE06, relaxed": 6.2}, "range_in_decades": 0.5}}}, {"hop": "the spare oxide ion moves on", "the_spare's_place_moves,_whichever_O_takes_it,_by_Å": 4.31, "saddles_on_the_way": 1, "film's_change": {"furthest_move": "O by 2.71 Å", "move_over_0.5_Å": "3 O, 1 In and 1 Ga", "bonds_broken": "3 In–O and 3 Ga–O", "bonds_made": "1 In–O, 1 Ga–O and 1 Zn–O"}, "saddle": {"its_unstable_mode_moves_most": "O", "moving_O's_metals": "Ga at 1.76 Å (4 O), In at 1.97 Å (4 O)", "atoms_within_3.5_Å_of_the_moving_O_xyz": "O 0.00 0.00 0.00; Ga -0.64 -0.18 1.63; In -0.79 1.22 -1.32; O 0.30 -1.68 2.10; O -0.26 1.26 2.72; O 0.53 -1.01 -2.84; O -1.48 2.71 -0.05; Ga -0.56 2.81 1.53; O -2.41 -0.18 2.24; O 0.93 1.92 -2.63", "imaginary_wavenumber_cm⁻¹": 26}, "end": {"it_is": "an oxide ion", "its_anions": [{"atom": "O", "its_metals_(and_how_many_O_each_has)": "Ga at 1.83 Å (4 O), Zn at 2.08 Å (5 O), In at 2.17 Å (5 O)", "Bader_charge_e": -1.3}]}, "end_over_the_start_eV": {"r²SCAN": 1.04, "HSE06": 1.04, "DD-PBE0": 1.07, "HISS": 1.08, "HSE06, relaxed": 1.03}, "barrier_eV": {"r²SCAN": 1.39, "HSE06": 1.35, "DD-PBE0": 1.37, "HISS": 1.37}, "barrier's_range_across_methods": {"eV": 0.05, "percent_of_their_mean": 4}, "zero-point_change_eV": 0.0, "rates": {"100 °C": {"prefactor_THz": 94.0, "log10_of_the_rate_per_second": {"r²SCAN": -4.9, "HSE06": -4.2, "DD-PBE0": -4.5, "HISS": -4.5}, "range_in_decades": 0.7}, "250 °C": {"prefactor_THz": 110.0, "log10_of_the_rate_per_second": {"r²SCAN": 0.6, "HSE06": 1.1, "DD-PBE0": 0.9, "HISS": 0.9}, "range_in_decades": 0.5}, "400 °C": {"prefactor_THz": 120.0, "log10_of_the_rate_per_second": {"r²SCAN": 3.7, "HSE06": 4.0, "DD-PBE0": 3.8, "HISS": 3.9}, "range_in_decades": 0.4}}, "notes": ["At the saddle, a run in relaxed HSE06 failed."]}], "barriers_of_the_other_hops_that_were_found,_in_r²SCAN_at_the_lower_cutoff_eV": [1.46, 1.51, 2.14]}, {"charge": "0", "start": {"it_is": "a peroxide ion", "bonds": ["O–O at 1.470 Å"], "its_anions": [{"atom": "O", "its_metals_(and_how_many_O_each_has)": "Ga at 1.84 Å (4 O)", "Bader_charge_e": -0.65}, {"atom": "O", "its_metals_(and_how_many_O_each_has)": "In at 2.20 Å (6 O), In at 2.21 Å (6 O)", "Bader_charge_e": -0.72}]}, "other_charges'_lowest_forms,_with_electrons_at_the_conduction_edge": {"−1": {"away_Å": 5.2, "over_this_start,_with_that_move_but_no_barrier_eV": {"HSE06, relaxed": -0.91}}, "−2": {"away_Å": 5.1, "over_this_start,_with_that_move_but_no_barrier_eV": {"r²SCAN": -2.46, "HSE06": -2.79, "DD-PBE0": -3.62, "HISS": -3.66, "HSE06, relaxed": -2.86}}}, "search": "36 relaxations at neighbouring places, 20 NEBs and 21 saddles, some of which may be the same", "hops": [{"hop": "the O–O bond passes to another pair of O", "saddles_on_the_way": 3, "film's_change": {"furthest_move": "O by 2.19 Å", "move_over_0.5_Å": "3 O, 2 In and 1 Ga", "bonds_broken": "3 In–O, 1 Ga–O and 1 Zn–O", "bonds_made": "3 In–O and 2 Ga–O"}, "saddle": {"its_unstable_mode_moves_most": "O", "bonds": ["O–O at 1.936 Å", "O–O at 2.001 Å"], "its_anions": [{"atom": "O", "its_metals_(and_how_many_O_each_has)": "Ga at 1.88 Å (5 O), In at 2.26 Å (7 O)", "Bader_charge_e": -0.96}, {"atom": "O", "its_metals_(and_how_many_O_each_has)": "Ga at 1.84 Å (4 O), In at 2.13 Å (5 O), Zn at 2.19 Å (5 O)", "Bader_charge_e": -1.06}, {"atom": "O", "its_metals_(and_how_many_O_each_has)": "Ga at 1.99 Å (5 O), In at 2.19 Å (6 O), In at 2.62 Å (7 O)", "Bader_charge_e": -0.74}], "moving_O's_metals": "Ga at 1.99 Å (5 O), In at 2.19 Å (6 O), In at 2.62 Å (7 O)", "atoms_within_3.5_Å_of_the_moving_O_xyz": "O 0.00 0.00 0.00; O -1.34 -0.72 -1.20; Ga 0.46 -1.11 -1.59; O 1.46 -0.34 1.33; In -1.32 1.36 1.10; O 0.67 -2.46 -0.12; In -1.54 -2.02 0.64; O -1.36 -0.61 2.21; Ga 1.92 1.42 1.61; O 2.03 -0.38 -2.06; O 0.36 1.77 2.59; Zn 2.30 1.52 -1.62; Zn 0.32 -0.27 3.19; O 2.37 2.30 0.12; O -0.77 3.21 0.37; In 2.54 -2.07 0.73", "imaginary_wavenumber_cm⁻¹": 316}, "end": {"it_is": "a peroxide ion", "bonds": ["O–O at 1.488 Å"], "its_anions": [{"atom": "O", "its_metals_(and_how_many_O_each_has)": "Ga at 2.05 Å (5 O), In at 2.25 Å (6 O)", "Bader_charge_e": -0.71}, {"atom": "O", "its_metals_(and_how_many_O_each_has)": "Ga at 1.90 Å (4 O), In at 2.25 Å (5 O), Zn at 2.45 Å (5 O)", "Bader_charge_e": -0.73}]}, "end_over_the_start_eV": {"r²SCAN": 0.29, "HSE06": 0.33, "DD-PBE0": 0.33, "HISS": 0.35, "HSE06, relaxed": 0.32}, "barrier_eV": {"r²SCAN": 1.17, "HSE06": 1.59, "DD-PBE0": 1.67, "HISS": 1.96, "HSE06, relaxed": 1.58}, "barrier's_range_across_methods": {"eV": 0.79, "percent_of_their_mean": 50}, "zero-point_change_eV": -0.04, "rates": {"100 °C": {"prefactor_THz": 3.2, "log10_of_the_rate_per_second": {"r²SCAN": -3.3, "HSE06": -9.0, "DD-PBE0": -10.0, "HISS": -13.9, "HSE06, relaxed": -8.9}, "range_in_decades": 10.7}, "250 °C": {"prefactor_THz": 2.7, "log10_of_the_rate_per_second": {"r²SCAN": 1.2, "HSE06": -2.9, "DD-PBE0": -3.6, "HISS": -6.4, "HSE06, relaxed": -2.8}, "range_in_decades": 7.6}, "400 °C": {"prefactor_THz": 2.5, "log10_of_the_rate_per_second": {"r²SCAN": 3.7, "HSE06": 0.5, "DD-PBE0": -0.1, "HISS": -2.3, "HSE06, relaxed": 0.5}, "range_in_decades": 5.9}}}], "barriers_of_the_other_hops_that_were_found,_in_r²SCAN_at_the_lower_cutoff_eV": [1.18, 1.19, 1.35, 1.49, 1.6, 2.22], "notes": ["r²SCAN's search found a way at about 1.04 eV on which its charge or spin doesn't stay in place, and which isn't counted.", "r²SCAN's search also met a minimum 0.17 eV under the start, with the defect 3.6 Å away and 6 of the atoms moved by over 0.5 Å.", "In r²SCAN, HSE06, DD-PBE0, HISS and relaxed HSE06, another charge's lowest form lies under the top of every hop that was found, so it may sooner change its charge in a film that has free electrons. Doing so in place may take more."]}], "note_on_the_runs": "A run of rough relaxations has up to four, with the time of all and the steps of the longest.", "run_times": ["rough r²SCAN relaxations of a search, in our DFT code, 63 runs (169 atoms): 333 to 1,654 s each on 4 vCPUs (AMD EPYC, Intel Xeon).", "rough r²SCAN bands, with their saddles and descents, in our DFT code, 128 runs (169 atoms): 152 to 6,394 s each on 4 vCPUs (AMD EPYC, Intel Xeon).", "r²SCAN saddle search and single point, in our DFT code, 3 runs (169 atoms): 289 to 743 s each on 8 vCPUs (AMD EPYC).", "single points in HSE06, DD-PBE0, HISS, with the search for lower states, in our DFT code, 6 runs (169 atoms): 38 to 76 s each on one H100.", "HSE06 saddle search and single point, in our DFT code, 2 runs (169 atoms): 38 to 39 s each on one H100.", "r²SCAN relaxation and single point, in our DFT code, 3 runs (169 atoms): 259 to 275 s each on 8 vCPUs (AMD EPYC).", "HSE06 relaxation and single point, in our DFT code, 3 runs (169 atoms): 25 to 38 s each on one H100.", "the whole cell's rough r²SCAN force constants, by finite differences, in our DFT code, 5 runs (169 atoms): 170 to 236 s each on one H100."]}